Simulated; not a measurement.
{"formula": "Ba4Ru3TaO12", "space_group": "R-3m", "property": "a calculation that gave no result", "of": {"calculation": "a fit to the energies of spin orders", "settings": {"transition": "Néel"}}, "method": {"name": "a fit to the energies of spin orders, for the crystal as relaxed in r²SCAN", "program": "The DFT code for the ground state"}, "notes": ["The remaining notes are on the crystal's structure and ground state.", "The magnetic orders were compared without spin–orbit coupling, which is strong on Ru, and can change which is lowest.", "r²SCAN can choose the wrong magnetic order, or give one to a crystal that really has none."], "caution": "The crystal's structure or ground state is in some doubt; see the notes after the results.", "structure": {"cell": {"a": 5.77, "c": 28.692}, "sites": [["Ba", "6c", 0, 0, 0.2138], ["Ba", "6c", 0, 0, 0.371], ["Ru", "3a", 0, 0, 0], ["Ru", "6c", 0, 0, 0.0878], ["Ta", "3b", 0, 0, 0.5], ["O", "18h", 0.1561, 0.8439, 0.9558], ["O", "18h", 0.1636, 0.8364, 0.5393]], "relaxed_in": "r²SCAN", "starting_structure": "a guess, made by putting other elements into another crystal's structure, and relaxing or resizing it with learned potentials"}, "ground_state": {"method": "r²SCAN", "program": "dft", "energy_above_hull_meV_per_atom": 0, "magnetic_order": "antiferromagnetic"}, "notes_on_the_results": {"notes": ["The calculation in r²SCAN gave no ordering temperature. The couplings were to be fitted to the energies of collinear orders. 13 runs were made, in cells of up to 40 atoms, of which 5 are left out, for moments that changed their sizes or directions. The k-meshes have 32 to 64 points. The order's distortion, which is averaged out of the structure, is left out of these runs too. It lowers the calculated order, so the model can understate that order's stability and its ordering temperature. That leaves too few to fix the couplings, so there are no values. Spins that turn over or change size with their order don't follow a Heisenberg model.", "The remaining notes are on the crystal's structure and ground state.", "In its magnetic order, a distortion strains the crystal by up to 0.6% and shifts atoms by up to 0.02 Å, which is averaged out in the structure that is given.", "The ground state's band edges weren't searched for again with spin–orbit coupling, so its gap with that may be too wide.", "Without a U, the gap in r²SCAN of a compound with moments on an open d shell can be several times too narrow."]}, "run_times": {"this_calculation": ["r²SCAN single point, 18 runs (40 atoms, spin-polarised): from 21 s (49 k-points) to 93 s (32 k-points) on 16 vCPUs, summing to 14 min.", "r²SCAN single point, 5 runs (20 atoms, 64 k-points, spin-polarised): 29 to 37 s each on 4 vCPUs (AMD EPYC), summing to 2.7 min.", "Together these used 4.0 vCPU-hours."]}}